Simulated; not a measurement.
{"material": "amorphous Si₆₃La₃₇ oxynitride with 15% N", "family": "silicate, aluminate and oxynitride glasses", "design": {"Al": 0, "Mg": 0, "Sr": 0, "La": 37, "Y": 0, "Sc": 0, "Ta": 0, "Ti": 0, "nitrogen": 15}, "nominal_atomic_percent": {"Si": 23.43, "La": 13.76, "O": 53.38, "N": 9.42}, "method": "One small cell of this glass, which a learned potential quenched from the melt. r²SCAN in the DFT code relaxed the atoms without spin, in a cell whose volume the potential had set, and HSE06 was run on the result. A gap lies between a cell's highest filled and lowest empty levels at Γ, so tail and defect states count. The formation energy is from the elements' crystals and O₂ and N₂ molecules, with no correction. The quench is many orders of magnitude faster than any real melt's, and the glass has no hydrogen or pores, so a deposited film may be denser or lighter. This composition may crystallise, unmix or lose nitrogen when it is really melted.", "check_against_measurements": "None of these values has been checked against measurements.", "atoms_in_the_cell": {"La": 10, "N": 8, "O": 41, "Si": 19}, "shows_crystalline_order": false, "formation_energy_ev_per_atom": -2.869, "r2scan_gap_ev": 3.265, "hse06_gap_ev": 4.581, "relaxation": {"converged": true, "steps": 8, "energy_change_ev": -0.129, "largest_force_left_ev_per_angstrom": 0.049}, "structure_from_the_learned_potential": {"cubic_cell_side_angstrom": 10.376, "positions_angstrom": {"La": [[1.644, 10.13, 3.954], [9.295, 7.239, 6.878], [0.381, 3.543, 2.734], [3.427, 1.464, 7.556], [0.237, 1.679, 10.025], [6.22, 6.42, 0.211], [0.162, 3.081, 6.54], [6.585, 2.358, 5.191], [3.07, 6.177, 2.508], [5.904, 9.327, 2.919]], "N": [[8.987, 6.484, 4.624], [2.383, 5.727, 8.73], [6.808, 4.644, 4.396], [5.907, 0.442, 7.129], [2.726, 3.811, 6.607], [7.133, 6.946, 2.569], [10.122, 9.395, 6.129], [3.672, 10.205, 2.343]], "O": [[7.025, 2.83, 7.878], [2.445, 10.034, 6.303], [0.771, 5.604, 6.593], [3.427, 6.573, 6.429], [2.692, 4.308, 3.821], [7.301, 8.404, 10.169], [2.137, 4.75, 0.9], [9.359, 3.708, 4.604], [8.774, 1.442, 6.062], [5.065, 8.76, 5.557], [4.958, 6.637, 4.208], [9.479, 5.358, 2.191], [2.189, 2.952, 9.283], [1.598, 1.624, 1.731], [7.504, 5.256, 9.103], [4.455, 4.21, 9.885], [5.308, 1.7, 9.331], [9.072, 2.232, 1.483], [4.219, 2.254, 5.155], [1.614, 8.752, 1.575], [5.202, 5.236, 2.109], [0.475, 7.249, 10.172], [4.14, 2.351, 1.269], [3.001, 0.172, 0.011], [6.82, 1.569, 3.102], [2.998, 8.077, 9.933], [7.449, 9.811, 5.082], [9.683, 9.615, 0.21], [8.359, 4.732, 6.679], [1.22, 8.238, 7.945], [7.188, 8.23, 7.174], [9.753, 0.28, 3.815], [9.45, 3.368, 8.671], [2.82, 7.963, 4.245], [9.646, 7.93, 2.229], [0.959, 0.679, 8.036], [7.345, 0.225, 1.179], [4.464, 8.02, 1.439], [7.898, 0.585, 9.138], [6.667, 2.885, 0.741], [1.593, 2.202, 4.762]], "Si": [[8.81, 6.652, 2.911], [7.534, 1.825, 1.694], [3.226, 9.079, 0.932], [8.36, 4.958, 4.954], [8.067, 4.081, 8.204], [2.726, 4.402, 9.803], [5.159, 2.854, 0.143], [3.111, 1.112, 1.4], [6.412, 9.369, 6.378], [9.071, 0.05, 5.257], [1.072, 9.697, 7.116], [6.131, 5.779, 3.354], [0.133, 8.351, 0.954], [4.01, 7.513, 5.24], [6.624, 1.297, 8.356], [8.027, 9.787, 10.306], [1.82, 7.296, 9.183], [2.906, 3.216, 5.01], [2.34, 5.426, 6.998]]}}, "structure_relaxed_by_dft": {"cubic_cell_side_angstrom": 10.376, "positions_angstrom": {"La": [[1.631, 10.097, 3.988], [9.294, 7.24, 6.886], [0.394, 3.528, 2.739], [3.421, 1.434, 7.546], [0.249, 1.699, 10.007], [6.216, 6.452, 0.206], [0.159, 3.126, 6.525], [6.596, 2.366, 5.19], [3.063, 6.152, 2.513], [5.934, 9.329, 2.912]], "N": [[8.917, 6.546, 4.654], [2.35, 5.716, 8.729], [6.821, 4.628, 4.351], [5.902, 0.436, 7.121], [2.721, 3.802, 6.604], [7.158, 6.91, 2.531], [10.116, 9.409, 6.131], [3.666, 10.206, 2.366]], "O": [[7.006, 2.823, 7.855], [2.455, 9.981, 6.348], [0.804, 5.634, 6.554], [3.469, 6.556, 6.428], [2.68, 4.287, 3.831], [7.367, 8.403, 10.158], [2.123, 4.73, 0.883], [9.39, 3.768, 4.59], [8.754, 1.454, 6.035], [5.072, 8.748, 5.55], [4.954, 6.63, 4.181], [9.634, 5.445, 2.273], [2.198, 2.936, 9.27], [1.602, 1.606, 1.685], [7.473, 5.233, 9.093], [4.449, 4.208, 9.881], [5.316, 1.699, 9.34], [9.057, 2.255, 1.459], [4.221, 2.227, 5.171], [1.602, 8.783, 1.588], [5.186, 5.245, 2.088], [0.449, 7.255, 10.215], [4.126, 2.338, 1.256], [3.043, 0.142, 0.001], [6.806, 1.574, 3.087], [2.971, 8.033, 9.975], [7.437, 9.805, 5.077], [9.702, 9.658, 0.201], [8.366, 4.714, 6.675], [1.201, 8.229, 7.983], [7.18, 8.238, 7.195], [9.742, 0.272, 3.813], [9.429, 3.36, 8.674], [2.807, 7.93, 4.266], [9.612, 8.016, 2.25], [0.963, 0.665, 8.053], [7.333, 0.236, 1.157], [4.484, 8.033, 1.426], [7.905, 0.582, 9.118], [6.648, 2.913, 0.757], [1.609, 2.162, 4.779]], "Si": [[8.837, 6.698, 2.935], [7.524, 1.837, 1.681], [3.225, 9.071, 0.947], [8.351, 4.987, 4.953], [8.048, 4.069, 8.2], [2.718, 4.39, 9.802], [5.149, 2.858, 0.147], [3.119, 1.091, 1.392], [6.414, 9.356, 6.38], [9.057, 0.062, 5.252], [1.058, 9.677, 7.135], [6.13, 5.77, 3.33], [0.125, 8.381, 0.973], [4.022, 7.498, 5.231], [6.619, 1.293, 8.351], [8.045, 9.803, 10.298], [1.783, 7.278, 9.214], [2.912, 3.191, 5.014], [2.356, 5.427, 6.988]]}}, "run_times": ["a learned potential's quench at 7 K/ps in LAMMPS, 4 melts to a run, 4 runs (398 to 403 atoms): 3,577 to 3,659 s each on 4 vCPUs (AMD EPYC).", "a learned potential's quench of 6 small cells in LAMMPS (78 atoms): 197 s on 4 vCPUs (AMD EPYC).", "r²SCAN relaxation, 6 runs (78 atoms): 40 to 84 s each on 16 vCPUs (Intel Xeon).", "r²SCAN single point, 6 runs (78 atoms): 7 to 11 s each on 16 vCPUs (Intel Xeon).", "HSE06 single point, 6 runs (78 atoms): 16 to 42 s each on 16 vCPUs (AMD EPYC, Intel Xeon)."]}